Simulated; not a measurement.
{"formula": "SrZnBi2", "space_group": "Pnma", "property": "plasma frequency and Fermi velocity", "method": {"name": "r²SCAN+rVV10", "program": "The DFT code and BoltzTraP2 26.3.1", "known_error": "In our tests on 28 metals, its plasma frequencies missed the measured ones by 13% in the median and were mostly too high, most of all in the magnets Fe and FeSn, at 1.7 and 2.6 times the measured."}, "notes": ["BoltzTraP2 interpolated the bands from 10620 irreducible k-points. The sums over the Fermi surface are at 300 K, without spin–orbit coupling. The plasma frequency is Drude's, unscreened. All electrons are taken to have one mean free path λ, which isn't calculated. Correlations that make electrons heavier are left out."], "values": {"plasma_frequency_eV": 1.61, "rms_fermi_velocity_1e5_m_per_s": 5.39, "resistivity_times_mean_free_path_1e-16_ohm_m2": 128, "lowest_plasma_frequency_eV": 0.65, "highest_plasma_frequency_eV": 2.31, "resistivity_times_mean_free_path_along_best_axis_1e-16_ohm_m2": 72.8, "resistivity_times_mean_free_path_along_worst_axis_1e-16_ohm_m2": 349}, "structure": {"cell": {"a": 22.595, "b": 4.551, "c": 4.569}, "sites": [["Sr", "4c", 0.1199, 0.25, 0.2364], ["Zn", "4c", 0.2497, 0.25, 0.7348], ["Bi", "4c", 0.0011, 0.25, 0.7269], ["Bi", "4c", 0.326, 0.25, 0.2359]], "relaxed_in": "r²SCAN+rVV10", "starting_structure": "a guess, made by putting other elements into another crystal's structure, and relaxing or resizing it with learned potentials"}, "ground_state": {"method": "r²SCAN+rVV10", "program": "dft", "energy_above_hull_meV_per_atom": 19, "magnetic_order": "none"}, "notes_on_the_results": {"notes": ["The plasma frequency is 2.31 eV along b, 1.41 along c and 0.65 along a, with a root mean square of 1.61. On their own k-mesh, these sums have 0.10 states per eV and atom at the Fermi level.", "The resistivity times λ is 72.8 × 10⁻¹⁶ Ω m² along b, 145 along c and 349 along a, with a harmonic mean of 128.", "The remaining notes are on the crystal's structure and ground state.", "Spin–orbit coupling takes the ground state's density of states at the Fermi level from 0.10 to 0.13 per eV per atom."]}, "run_times": {"this_property": ["r²SCAN+rVV10 single point with band energies, 21 runs (16 atoms, 98 k-points): from 20 s (bands at 45 k-points) to 3.6 min (bands at 1,470 k-points) on 16 vCPUs, summing to 37 min.", "BoltzTraP2, band interpolation and Boltzmann transport, 5 runs (16 atoms, 8 bands): from 3 s (45 irreducible k-points) to 15 s (1,470 irreducible k-points) on 4 vCPUs (AMD EPYC), summing to 36 s.", "BoltzTraP2, band interpolation and Boltzmann transport, 2 runs (16 atoms, 8 bands): 74 s (3,805 irreducible k-points) and 7.4 min (10,620 irreducible k-points) on 32 vCPUs (AMD EPYC).", "Together these used 15 vCPU-hours."]}}